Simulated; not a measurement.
{"material": "Cc Cu₂GeS₃(010) on Pnma SnSe(100)", "family": "junctions of semiconductors and insulators", "design": {"substrate": "SnSe", "film": "Cu2GeS3", "fit": 1}, "method": "One abrupt interface between two stoichiometric slabs in vacuum, at 0 K, with the film strained to the substrate. Indices are on the axes of each space group's standard setting. Each crystal was relaxed beforehand in r²SCAN+rVV10 in VASP. The learned potential PET-MAD ranked its faces and endings, and with D3 chose the arrangement, and but for magnetic metals and some other magnets set the film's thinning and inner displacements and each slab's far face, which DFT holds as they are. r²SCAN+rVV10 in our DFT code (PAW, 480 eV, dipole correction) relaxed up to 6 Å on each side of the interface, and the same atoms of each slab alone, for up to three pairs of endings. The values are those of the pair with the highest work of separation less the cost of its two cuts, which is the potential's less what the bare slabs gain in DFT. Band edges are those of the unstrained bulk crystals in HSE06, plus any spin–orbit shift from r²SCAN in VASP, lined up by the atoms' potentials in each slab's middle, and followed to the interface along any field there.", "check_against_measurements": {"summary": "The valence offsets were compared with published measurements on 103 pairs, whatever face was measured, and the conduction offsets on 40, many of them derived from measured gaps. They were 0.91 and 0.93 eV off (root mean square). Half of the valence offsets were within 0.38 eV, but 19 missed by over 1 eV, and the worst by 3.9 eV. Sorted afterwards, those with a face that is said to be made neutral by a partly filled plane, or with a warning of a field, did no better than predicting no change, and those with a gap of over 6 eV were about 1.2 eV off. The work and the dipole are unchecked. About a fifth of the library was added after this comparison: most of its magnets, ordered alloys and semimetals, every crystal of over 24 atoms, and those with Pr, Nd or a noble gas.", "properties": {"valence offset": {"bar": "missed, with a mean error in a change of 0.92 eV, against a bar of 0.35 and 1.76 for predicting no change", "least_change_taken_as_resolved": "0.95 eV"}, "conduction offset": {"bar": "missed, with a mean error in a change of 0.70 eV, against a bar of 0.35 and 1.42 for predicting no change", "least_change_taken_as_resolved": "0.95 eV"}}}, "known_limit": "Our DFT code often warns that a k-mesh, which is shifted off Γ, lacks the crystal's symmetry. For 107 bulk crystals with that warning, the HSE06 gaps were within 0.1 eV of VASP's. Its effect on the slabs is untested.", "warnings": ["Nothing tests how far the two crystals would react in time, or whether this interface could be grown. Other faces, endings or oxygen contents can give very different values."], "substrate": {"formula": "SnSe", "space_group": "Pnma", "lattice_lengths_A": [11.486, 4.112, 4.608], "face": "(100)", "cells_in_the_ending": 1, "outer_planes_before_relaxing": "Sn, Se at 0.3 Å, Se at 2.7 Å", "on_the_relaxed_bare_face": "each element's outermost atom lies at a depth of 0.0 Å for Sn and 0.3 Å for Se", "hse06_gap_eV": 0.98, "r2scan_rvv10_gap_without_spin_orbit_coupling_eV": 0.84, "spin_orbit_coupling_included": true, "bare_ionisation_energy_eV": 4.73, "bare_electron_affinity_eV": 3.75}, "film": {"formula": "Cu2GeS3", "space_group": "Cc", "lattice_lengths_A": [6.401, 11.17, 6.419], "face": "(010)", "cells_in_the_ending": 1, "outer_planes_before_relaxing": "CuGeS₂, Cu₂S₂ at 1.9 Å", "on_the_relaxed_bare_face": "each element's outermost atom lies at a depth of 0.0 Å for S, 0.8 Å for Ge and 0.8 Å for Cu", "note": "The lattice lengths are the unstrained crystal's, and the bare levels the strained film's.", "hse06_gap_eV": 1.23, "r2scan_rvv10_gap_without_spin_orbit_coupling_eV": 0.46, "spin_orbit_coupling_included": true, "bare_ionisation_energy_eV": 5.79, "bare_electron_affinity_eV": 4.56}, "fit": "2 cells of Cu₂GeS₃(010) on 4 of SnSe(100), with [100] along [011], in 75.8 Å² and 160 atoms; the film is strained by +2.7% and −4.9% in the plane and +0.5% along its normal", "values": {"valence_offset_eV": 0.01, "conduction_offset_eV": 0.25, "work_of_separation_J_per_m2": 0.36, "shortest_distance_across_A": 2.49, "interface_dipole_eV": 1.06, "alignment": "between types I and II, as the two valence edges are nearly level"}, "standard_errors": {}, "definitions": {"valence_offset_eV": "The film's valence edge less the substrate's.", "conduction_offset_eV": "The film's conduction edge less the substrate's.", "work_of_separation_J_per_m2": "The energy to part the interface into two relaxed slabs, with the film still strained.", "shortest_distance_across_A": "The shortest distance between an atom of the substrate and one of the film.", "interface_dipole_eV": "How far joining raises the film's levels against the substrate's, from where a common vacuum level puts them."}, "search": ["the learned potential PET-MAD, with D3's dispersion, relaxed 32 placings, and has a work of separation of 0.37 J/m² for this one", "SnSe ends, before relaxing and in one cell of its face, in Sn, Se at 0.3 Å, Se at 2.7 Å", "Cu₂GeS₃ ends, before relaxing and in one cell of its face, in CuGeS₂, Cu₂S₂ at 1.9 Å"], "other_endings": [], "bonding": "shortest distance across 2.49 Å (Ge–Se, the film's atom first); contacts within 1.17 times their covalent radii and 0.7 Å of both atoms' shortest: Ge–Se 1.3 per nm² at 2.49 Å, S–Sn 1.3 per nm² at 2.78 Å, Ge–Sn 1.3 per nm² at 2.99 Å", "structure": {"cell_A": [[4.112, 4.608, 0.0], [-8.224, 9.216, 0.0], [0.0, 0.0, 57.6]], "symbols": "Sn Se Se Sn Sn Se Se Sn Sn Se Se Sn Sn Se Se Sn Sn Se Se Sn Sn Se Se Sn Sn Se Se Sn Sn Se Se Sn Sn Se Se Sn Sn Se Se Sn Sn Se Se Sn Sn Se Se Sn Sn Se Se Sn Sn Se Se Sn Sn Se Se Sn Sn Se Se Sn S S Cu Ge S Cu Cu S Ge Cu S S S S Cu Ge S Cu Cu S Ge Cu S S S S Cu Ge S Cu Cu S Ge Cu S S S S Cu Ge S Cu Cu S Ge Cu S S S S Cu Ge S Cu Cu S Ge Cu S S S S Cu Ge S Cu Cu S Ge Cu S S S S Cu Ge S Cu Cu S Ge Cu S S S S Cu Ge S Cu Cu S Ge Cu S S", "substrate_atoms": 64, "positions_from_the_learned_potential_A": [[-1.04, 8.73, 6.77], [-3.1, 6.88, 7.07], [-1.05, 9.18, 9.47], [-3.1, 6.42, 9.77], [-1.03, 7.48, 12.53], [-3.08, 4.7, 12.87], [-1.03, 7.0, 15.26], [-3.08, 5.17, 15.59], [-1.03, 8.65, 18.28], [-3.08, 6.82, 18.61], [-1.03, 9.13, 21.0], [-3.08, 6.35, 21.34], [-0.99, 7.44, 24.12], [-3.07, 4.73, 24.38], [-0.98, 7.06, 26.8], [-3.09, 5.22, 27.14], [-5.16, 8.73, 6.77], [-3.1, 11.49, 7.07], [-5.16, 9.18, 9.47], [-3.1, 11.03, 9.77], [-5.14, 7.48, 12.53], [-3.08, 9.3, 12.87], [-5.14, 7.0, 15.26], [-3.08, 9.78, 15.59], [-5.14, 8.65, 18.28], [-3.08, 11.43, 18.61], [-5.14, 9.13, 21.0], [-3.08, 10.96, 21.34], [-5.22, 7.55, 24.03], [-3.07, 9.28, 24.44], [-5.15, 7.13, 26.72], [-3.07, 9.95, 27.12], [3.07, 4.13, 6.77], [1.01, 2.27, 7.07], [3.07, 4.58, 9.47], [1.01, 1.81, 9.77], [-5.14, 12.08, 12.53], [-7.2, 9.3, 12.87], [-5.14, 11.61, 15.26], [-7.2, 9.78, 15.59], [3.08, 4.04, 18.28], [1.03, 2.22, 18.61], [3.08, 4.52, 21.0], [1.03, 1.74, 21.34], [-5.11, 12.14, 24.08], [-7.25, 9.42, 24.4], [-5.12, 11.68, 26.83], [-7.12, 9.79, 27.3], [-1.04, 4.13, 6.77], [1.01, 6.88, 7.07], [-1.05, 4.58, 9.47], [1.01, 6.42, 9.77], [-1.03, 2.87, 12.53], [1.03, 4.7, 12.87], [-1.03, 2.39, 15.26], [1.03, 5.17, 15.59], [-1.03, 4.04, 18.28], [1.03, 6.82, 18.61], [-1.03, 4.52, 21.0], [1.03, 6.35, 21.34], [-0.96, 3.13, 23.65], [1.08, 4.78, 24.28], [-1.0, 2.62, 27.61], [1.01, 5.18, 27.23], [-1.69, 2.89, 50.83], [-2.66, 6.34, 50.76], [2.04, 5.5, 49.99], [-3.1, 4.34, 50.11], [-0.66, 8.59, 48.74], [-0.52, 2.97, 48.84], [-1.54, 6.48, 48.75], [0.32, 5.1, 48.66], [1.54, 5.45, 46.87], [-3.5, 4.1, 46.84], [-1.64, 2.82, 46.85], [-2.79, 6.27, 46.83], [0.29, 5.11, 44.97], [-0.63, 8.58, 44.95], [-0.43, 2.96, 44.93], [-1.53, 6.6, 44.92], [-2.74, 6.26, 43.11], [1.61, 5.31, 43.13], [-3.54, 4.16, 43.05], [-1.71, 2.81, 43.07], [-0.5, 3.15, 41.26], [-1.46, 6.42, 41.24], [0.4, 5.13, 41.22], [-0.74, 8.57, 41.2], [-1.77, 2.81, 39.36], [-2.69, 6.28, 39.34], [1.62, 5.27, 39.32], [-3.59, 4.3, 39.3], [-0.68, 8.57, 37.49], [-0.45, 3.01, 37.51], [-1.48, 6.46, 37.43], [0.34, 5.11, 37.45], [1.55, 5.45, 35.64], [-3.52, 4.12, 35.63], [-1.66, 2.82, 35.61], [-2.8, 6.27, 35.59], [0.28, 5.11, 33.74], [-0.61, 8.59, 33.73], [-0.49, 2.96, 33.63], [-1.53, 6.61, 33.7], [-2.79, 6.24, 31.93], [1.59, 5.35, 31.89], [-3.56, 4.11, 31.77], [-1.69, 2.82, 31.71], [-0.33, 3.02, 29.95], [-1.15, 6.66, 30.51], [0.36, 5.14, 29.97], [-0.64, 8.68, 29.86], [-3.74, 9.8, 50.83], [3.51, 4.04, 50.76], [-4.13, 7.8, 49.99], [-5.16, 11.25, 50.11], [1.4, 1.68, 48.74], [-2.57, 9.89, 48.84], [-7.71, 8.78, 48.75], [-5.85, 7.4, 48.66], [-4.62, 7.75, 46.87], [-5.56, 11.02, 46.84], [-3.7, 9.73, 46.85], [3.38, 3.97, 46.83], [-5.88, 7.41, 44.97], [1.43, 1.67, 44.95], [-2.49, 9.88, 44.93], [-7.7, 8.91, 44.92], [3.43, 3.96, 43.11], [-4.56, 7.61, 43.13], [-5.59, 11.07, 43.05], [-3.77, 9.72, 43.07], [-2.56, 10.06, 41.26], [-7.63, 8.73, 41.24], [-5.77, 7.43, 41.22], [1.31, 1.66, 41.2], [-3.82, 9.72, 39.36], [3.48, 3.97, 39.34], [-4.55, 7.57, 39.32], [-5.64, 11.21, 39.3], [1.37, 1.66, 37.49], [-2.51, 9.92, 37.51], [-7.65, 8.77, 37.43], [-5.82, 7.42, 37.45], [-4.61, 7.76, 35.64], [-5.57, 11.03, 35.63], [-3.71, 9.74, 35.61], [3.37, 3.96, 35.59], [-5.89, 7.42, 33.76], [1.4, 1.7, 33.76], [-2.48, 9.86, 33.7], [-7.7, 8.93, 33.71], [3.4, 3.95, 31.93], [-4.58, 7.66, 31.92], [-5.54, 11.02, 31.9], [-3.71, 9.73, 31.83], [-2.4, 10.01, 30.03], [-7.24, 8.91, 30.55], [-5.71, 7.46, 29.98], [1.51, 1.76, 29.96]], "relaxed_positions_A": [[-1.04, 8.73, 6.77], [-3.1, 6.88, 7.07], [-1.05, 9.18, 9.47], [-3.1, 6.42, 9.77], [-1.03, 7.48, 12.53], [-3.08, 4.7, 12.87], [-1.03, 7.0, 15.26], [-3.08, 5.17, 15.59], [-1.03, 8.65, 18.28], [-3.08, 6.82, 18.61], [-1.03, 9.13, 21.0], [-3.08, 6.35, 21.34], [-0.99, 7.43, 24.14], [-3.06, 4.71, 24.39], [-0.99, 7.06, 26.82], [-3.09, 5.16, 27.15], [-5.16, 8.73, 6.77], [-3.1, 11.49, 7.07], [-5.16, 9.18, 9.47], [-3.1, 11.03, 9.77], [-5.14, 7.48, 12.53], [-3.08, 9.3, 12.87], [-5.14, 7.0, 15.26], [-3.08, 9.78, 15.59], [-5.14, 8.65, 18.28], [-3.08, 11.43, 18.61], [-5.14, 9.13, 21.0], [-3.08, 10.96, 21.34], [-5.21, 7.56, 24.03], [-3.06, 9.26, 24.46], [-5.14, 7.07, 26.71], [-3.08, 9.94, 27.13], [3.07, 4.13, 6.77], [1.01, 2.27, 7.07], [3.07, 4.58, 9.47], [1.01, 1.81, 9.77], [-5.14, 12.08, 12.53], [-7.2, 9.3, 12.87], [-5.14, 11.61, 15.26], [-7.2, 9.78, 15.59], [3.08, 4.04, 18.28], [1.03, 2.22, 18.61], [3.08, 4.52, 21.0], [1.03, 1.74, 21.34], [-5.11, 12.13, 24.07], [-7.25, 9.41, 24.38], [-5.11, 11.67, 26.81], [-7.12, 9.79, 27.3], [-1.04, 4.13, 6.77], [1.01, 6.88, 7.07], [-1.05, 4.58, 9.47], [1.01, 6.42, 9.77], [-1.03, 2.87, 12.53], [1.03, 4.7, 12.87], [-1.03, 2.39, 15.26], [1.03, 5.17, 15.59], [-1.03, 4.04, 18.28], [1.03, 6.82, 18.61], [-1.03, 4.52, 21.0], [1.03, 6.35, 21.34], [-0.95, 3.13, 23.64], [1.07, 4.76, 24.28], [-1.01, 2.62, 27.57], [1.0, 5.17, 27.26], [-1.71, 2.88, 50.82], [-2.68, 6.33, 50.75], [2.02, 5.49, 49.98], [-3.12, 4.33, 50.1], [-0.68, 8.58, 48.74], [-0.54, 2.96, 48.83], [-1.56, 6.47, 48.74], [0.29, 5.09, 48.65], [1.52, 5.44, 46.86], [-3.52, 4.09, 46.84], [-1.67, 2.8, 46.84], [-2.82, 6.26, 46.82], [0.27, 5.1, 44.96], [-0.65, 8.57, 44.95], [-0.46, 2.95, 44.92], [-1.55, 6.59, 44.91], [-2.76, 6.25, 43.1], [1.58, 5.3, 43.12], [-3.56, 4.15, 43.04], [-1.74, 2.8, 43.06], [-0.53, 3.14, 41.25], [-1.48, 6.41, 41.23], [0.38, 5.12, 41.21], [-0.77, 8.56, 41.2], [-1.79, 2.8, 39.35], [-2.71, 6.27, 39.33], [1.6, 5.26, 39.31], [-3.61, 4.29, 39.3], [-0.71, 8.56, 37.49], [-0.47, 3.0, 37.51], [-1.5, 6.45, 37.43], [0.32, 5.1, 37.45], [1.53, 5.44, 35.64], [-3.54, 4.11, 35.62], [-1.68, 2.81, 35.6], [-2.82, 6.26, 35.58], [0.28, 5.1, 33.72], [-0.63, 8.57, 33.71], [-0.48, 2.96, 33.65], [-1.55, 6.59, 33.69], [-2.8, 6.24, 31.92], [1.6, 5.35, 31.87], [-3.55, 4.09, 31.77], [-1.68, 2.82, 31.71], [-0.34, 3.03, 29.94], [-1.16, 6.69, 30.51], [0.34, 5.16, 29.96], [-0.62, 8.7, 29.85], [-3.77, 9.79, 50.82], [3.49, 4.02, 50.75], [-4.15, 7.79, 49.98], [-5.18, 11.24, 50.1], [1.38, 1.67, 48.74], [-2.6, 9.88, 48.83], [-7.73, 8.77, 48.74], [-5.88, 7.39, 48.65], [-4.65, 7.74, 46.86], [-5.58, 11.01, 46.84], [-3.72, 9.72, 46.84], [3.35, 3.96, 46.82], [-5.9, 7.4, 44.96], [1.4, 1.66, 44.95], [-2.51, 9.86, 44.92], [-7.72, 8.9, 44.91], [3.41, 3.95, 43.1], [-4.59, 7.6, 43.12], [-5.61, 11.06, 43.04], [-3.79, 9.71, 43.06], [-2.58, 10.05, 41.25], [-7.65, 8.72, 41.23], [-5.79, 7.42, 41.21], [1.29, 1.65, 41.2], [-3.85, 9.71, 39.35], [3.46, 3.96, 39.33], [-4.57, 7.56, 39.31], [-5.67, 11.2, 39.3], [1.35, 1.65, 37.49], [-2.53, 9.91, 37.51], [-7.67, 8.75, 37.43], [-5.85, 7.41, 37.45], [-4.64, 7.75, 35.64], [-5.6, 11.02, 35.62], [-3.74, 9.73, 35.6], [3.35, 3.95, 35.58], [-5.9, 7.42, 33.73], [1.4, 1.69, 33.74], [-2.48, 9.87, 33.73], [-7.72, 8.92, 33.7], [3.39, 3.94, 31.91], [-4.57, 7.69, 31.9], [-5.56, 11.01, 31.87], [-3.7, 9.75, 31.81], [-2.37, 10.04, 30.03], [-7.22, 8.94, 30.57], [-5.69, 7.49, 29.96], [1.5, 1.78, 29.94]], "largest_force_eV_per_A": 0.035}, "run_times": ["structure search with the learned potential PET-MAD and D3 (160 atoms): 209 s on 16 vCPUs (Intel Xeon).", "r²SCAN+rVV10 potentials and edges of a bulk crystal in our DFT code, 2 runs (8 to 12 atoms): 18 to 20 s each on 16 vCPUs (AMD EPYC).", "HSE06 band edges of a bulk crystal in our DFT code, 2 runs (8 to 12 atoms): 15 to 51 s each on 16 vCPUs (AMD EPYC).", "r²SCAN+rVV10 relaxation of a slab in our DFT code, 3 runs (64 to 160 atoms): 112 to 599 s each on 16 vCPUs (AMD EPYC, Intel Xeon).", "r²SCAN+rVV10 single point of a slab in our DFT code, 3 runs (64 to 160 atoms): 42 to 278 s each on 16 vCPUs (AMD EPYC)."]}